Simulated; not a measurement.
{"formula": "SrY2Si6", "space_group": "P6/mmm", "property": "orbital make-up of the electronic states", "method": {"name": "r²SCAN, with Löwdin's projections of the states", "program": "our DFT code", "known_error": "In our tests on 61 crystals, our DFT code and VASP agreed within 0.05 eV on a centre and 1 point on a share nine times in ten, but another choice of orbitals often changes a share by 10 to 60% of itself, and typically moves a centre by 0.1 eV, or by 0.3 for an early metal's d and 0.7 for a metal's p."}, "notes": ["Our DFT code projects the states on free atoms' orbitals, made orthogonal by Löwdin's method, and our own script averages over energy, so counts and shares are approximate.", "A shell's centre is the mean energy of the middle 80% of its filled states, over all its element's atoms, and its marks are the means around their 10% and 90% points. Its count includes its share of the bonds, so a formally empty shell has one too.", "Energies are from the Fermi level, and states are counted down to −17 eV. A shell may have gaps between its marks, so its centre is a mean and needn't be a level. Weight in a distant band can pull a mark far out, and the centre too.", "Densities of states are of both spins, and are converged to about 5%, except beside narrow peaks and in dips. Those at the Fermi level are averaged over about 0.1 eV, so beside a steep edge they take in its tail.", "The rest of the states lies in shells that aren't named, such as most elements' outer s, or in no orbital, as between the atoms. Most metals' empty p shells aren't projected on, so their neighbours' counts and shares take in part of that weight.", "The empty d shell of Sr is projected on for the shares, and not for the counts.", "The d shells of Sr and Y are wide enough to take in part of the neighbours' states, so their weight in the filled states and at the Fermi level can be too high."], "values": {"filled_shells": {"Y 4d": {"electrons_per_atom": 2.2, "centre_eV": -2.75, "lower_mark_eV": -8.6, "upper_mark_eV": -0.5}, "Si 3p": {"electrons_per_atom": 3.0, "centre_eV": -4.19, "lower_mark_eV": -8.6, "upper_mark_eV": -1.2}}, "states_at_the_fermi_level_per_eV_per_atom": 0.51, "mean_states_per_eV_per_atom_in_ranges_from_the_fermi_level": {"−1.5 to 0 eV": 0.37, "−0.3 to 0 eV": 0.42, "0 to 0.3 eV": 0.58, "0 to 1.5 eV": 0.47}, "shares_at_the_fermi_level_percent": {"Si 3p": 43, "Y 4d": 23, "Sr 4d": 7, "the rest": 27}, "states_at_the_fermi_level_per_eV_per_atom_of_its_element": {"Sr 4d": 0.31, "Y 4d": 0.53, "Si 3p": 0.32}}, "structure": {"cell": {"a": 7.109, "c": 4.142}, "sites": [["Sr", "1a", 0, 0, 0], ["Y", "2c", "1/3", "2/3", 0], ["Si", "6k", 0.3376, 0, 0.5]], "relaxed_in": "r²SCAN", "starting_structure": "a guess, made by putting other elements into a known structure and scaling its cell"}, "ground_state": {"method": "r²SCAN", "program": "our DFT code", "energy_above_hull_meV_per_atom": 109, "magnetic_order": "none"}, "notes_on_the_results": {"notes": ["Within 1.5 eV of the Fermi level the density of states, per eV and atom and averaged over about 0.1 eV, is highest (0.61) at +0.15 eV. Within 1.5 eV of the Fermi level it is lowest (0.29) at the lower end of that range."]}, "run_times": {"this_property": ["Our DFT code, r²SCAN single point with density of states, 2 runs (9 atoms, 324 k-points, 1,936-point k-mesh for the density of states): 10 to 13 s each on 16 vCPUs (AMD EPYC).", "Of these, the runs added for the analysis of the shells (methods run: r²SCAN) used 3.5 vCPU-minutes.", "Of these, the runs added for the analysis of the Fermi level (methods run: r²SCAN) used 2.7 vCPU-minutes.", "A calculation may also rest on runs that weren't added for it."]}}